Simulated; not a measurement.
{"formula": "LaRh2ZnSi", "space_group": "P4/nmm", "property": "plasma frequency and Fermi velocity", "method": {"name": "r²SCAN", "program": "The DFT code and BoltzTraP2 26.3.1", "known_error": "In our tests on 28 metals, its plasma frequencies missed the measured ones by 13% in the median and were mostly too high, most of all in the magnets Fe and FeSn, at 1.7 and 2.6 times the measured."}, "notes": ["BoltzTraP2 interpolated the bands from 126 irreducible k-points. The sums over the Fermi surface are at 300 K, without spin–orbit coupling. The plasma frequency is Drude's, unscreened. All electrons are taken to have one mean free path λ, which isn't calculated. Correlations that make electrons heavier are left out."], "structure": {"origin_choice": 2, "cell": {"a": 4.115, "c": 10.559}, "sites": [["La", "2c", 0.25, 0.25, 0.2534], ["Rh", "2a", 0.75, 0.25, 0], ["Rh", "2c", 0.25, 0.25, 0.6528], ["Zn", "2b", 0.75, 0.25, 0.5], ["Si", "2c", 0.25, 0.25, 0.8826]], "relaxed_in": "r²SCAN", "starting_structure": "a guess, made by putting other elements into another crystal's structure, and relaxing or resizing it with learned potentials"}, "values": {"plasma_frequency_eV": 3.94, "rms_fermi_velocity_1e5_m_per_s": 5.55, "resistivity_times_mean_free_path_1e-16_ohm_m2": 18.0, "lowest_plasma_frequency_eV": 3.8, "highest_plasma_frequency_eV": 4.01, "resistivity_times_mean_free_path_along_best_axis_1e-16_ohm_m2": 16.8, "resistivity_times_mean_free_path_along_worst_axis_1e-16_ohm_m2": 21.1}, "ground_state": {"method": "r²SCAN", "program": "dft", "energy_above_hull_meV_per_atom": 0, "magnetic_order": "none"}, "notes_on_the_results": {"notes": ["The plasma frequency is 4.01 eV in the ab plane and 3.80 along c, with a root mean square of 3.94. On their own k-mesh, these sums have 0.35 states per eV and atom at the Fermi level.", "The resistivity times λ is 16.8 × 10⁻¹⁶ Ω m² in the ab plane and 21.1 along c, with a harmonic mean of 18.0."]}, "run_times": {"this_property": ["r²SCAN single point with band energies (10 atoms, 256 k-points, bands at 50 k-points): 16 s on 4 vCPUs (AMD EPYC).", "r²SCAN single point with band energies, 2 runs (10 atoms, 256 k-points): 9 s (bands at 126 k-points) and 16 s (bands at 320 k-points) on 16 vCPUs (AMD EPYC).", "BoltzTraP2, band interpolation and Boltzmann transport, 2 runs (10 atoms, 9 bands): 4 s (50 irreducible k-points) and 4 s (126 irreducible k-points) on 4 vCPUs (Intel Xeon).", "Together these used 8.3 vCPU-minutes."]}}